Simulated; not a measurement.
{"material": "I4/mcm Ta₂Ni(101) on F-43m BN(110)", "family": "metals on semiconductors and insulators", "design": {"substrate": "BN F-43m", "film": "Ta2Ni", "fit": 1}, "method": "One abrupt interface between two stoichiometric slabs in vacuum, at 0 K, with the film strained to the substrate. Indices are on the axes of each space group's standard setting. Each crystal was relaxed beforehand in r²SCAN+rVV10 in VASP. The learned potential PET-MAD ranked its faces and endings, and with D3 chose the arrangement, and but for magnetic metals and some other magnets set the film's thinning and inner displacements and each slab's far face, which DFT holds as they are. r²SCAN+rVV10 in our DFT code (PAW, 480 eV, dipole correction) relaxed up to 6 Å on each side of the interface, and the same atoms of each slab alone, for up to three pairs of endings. The values are those of the pair with the highest work of separation less the cost of its two cuts, which is the potential's less what the bare slabs gain in DFT. Band edges are those of the unstrained bulk crystals in HSE06, plus any spin–orbit shift from r²SCAN in VASP, lined up by the atoms' potentials in each slab's middle, and followed to the interface along any field there.", "check_against_measurements": {"summary": "The barriers were compared with published measurements on 249 pairs, whatever face was measured and with a pair's two barriers related by its measured gap, and were 0.45 eV off for electrons and 0.53 for holes (root mean square), with the largest misses on wide gaps. Their differences between two substrates under one metal beat predicting none, though for electrons only narrowly without the gaps of over 5 eV, but those between two metals on one substrate didn't: they were 0.44 eV off against 0.38, though 70% of those measured at 0.2 eV or more had the right sign. The works were compared with those of 62 pairs, mostly from liquid drops on ceramics or glass and then raised by 28% (the median by which the solid metals' calculated surface energies exceed their liquids' measured surface tensions), and were 0.76 J/m² too high on average, most of all on nitrides, SiC and diamond, and their differences were worse than predicting none (1.04 against 0.54 J/m²). The dipole is unchecked. Where two metals' barriers were calculated to differ by 0.65 eV or more, the measured difference was typically a third of that, so a ranking of metals is the calculation's, and may not hold in real contacts. The 25 electron barriers that were calculated at 0.6 eV or less, with 1.5 eV or more for holes, were 0.5 eV too low on average. About a fifth of the library was added after this comparison: most of its magnets, ordered alloys and semimetals, every crystal of over 24 atoms, and those with Pr, Nd or a noble gas. Eleven electron barriers with those metals, seven of them Cr's, were then 0.77 eV off, or 0.43 without Cr on BN, which was 2.2 eV too low. Three more were stopped unfinished.", "properties": {"electron barrier": {"bar": "missed, with an error in a change of substrate of 0.63 eV, against a bar of 0.40 and 1.31 for predicting no change", "least_change_taken_as_resolved": "0.65 eV"}, "hole barrier": {"bar": "missed, with an error in a change of substrate of 0.80 eV, against a bar of 0.40 and 1.71 for predicting no change", "least_change_taken_as_resolved": "0.8 eV"}}, "failed": {"a barrier's change between two metals on one substrate": "an error of 0.44 eV, against a bar of 0.40 and 0.38 for predicting no change", "work of separation": "an error in a change of 1.04 J/m², against a bar of 0.45 and 0.54 for predicting no change"}}, "known_limit": "Against measurements of liquid metals on crystals with a gap, this method's works of separation did worse than predicting no change. They are those of ideal, clean faces, and can be many times the measured ones, above all on diamond, SiC and nitrides. Our DFT code often warns that a k-mesh, which is shifted off Γ, lacks the crystal's symmetry. For 107 bulk crystals with that warning, the HSE06 gaps were within 0.1 eV of VASP's. Its effect on the slabs is untested.", "warnings": ["Nothing tests how far the two crystals would react in time, or whether this interface could be grown. Other faces, endings or oxygen contents can give very different values."], "substrate": {"formula": "BN", "space_group": "F-43m", "lattice_lengths_A": [3.611, 3.611, 3.611], "face": "(110)", "cells_in_the_ending": 1, "outer_planes_before_relaxing": "BN, BN at 1.3 Å, BN at 2.6 Å", "on_the_relaxed_bare_face": "each element's outermost atom lies at a depth of 0.0 Å for N and 0.2 Å for B", "hse06_gap_eV": 5.79, "r2scan_rvv10_gap_without_spin_orbit_coupling_eV": 4.96, "spin_orbit_coupling_included": false, "bare_ionisation_energy_eV": 7.96, "bare_electron_affinity_eV": 2.17}, "film": {"formula": "Ta2Ni", "space_group": "I4/mcm", "lattice_lengths_A": [6.167, 6.167, 4.831], "face": "(101)", "cells_in_the_ending": 1, "outer_planes_before_relaxing": "Ta, Ni at 0.3 Å, Ta at 0.7 Å, Ta at 1.9 Å", "on_the_relaxed_bare_face": "each element's outermost atom lies at a depth of 0.0 Å for Ta and 0.2 Å for Ni", "note": "The lattice lengths are the unstrained crystal's, and the bare levels the strained film's.", "bare_work_function_eV": 4.4}, "fit": "3 cells of Ta₂Ni(101) on 8 of BN(110), with [10-1] along [1-1-4], in 73.7 Å² and 239 atoms; the film is strained by +4.9% and −2.9% in the plane and −0.4% along its normal", "values": {"electron_barrier_eV": 2.99, "hole_barrier_eV": 2.8, "work_of_separation_J_per_m2": 2.68, "shortest_distance_across_A": 2.04, "interface_dipole_eV": -0.76}, "standard_errors": {}, "definitions": {"electron_barrier_eV": "The substrate's conduction edge less the Fermi level.", "hole_barrier_eV": "The Fermi level less the substrate's valence edge.", "work_of_separation_J_per_m2": "The energy to part the interface into two relaxed slabs, with the film still strained.", "shortest_distance_across_A": "The shortest distance between an atom of the substrate and one of the film.", "interface_dipole_eV": "How far joining raises the film's levels against the substrate's, from where a common vacuum level puts them."}, "search": ["the learned potential PET-MAD, with D3's dispersion, relaxed 48 placings of 3 pairs of endings, and has a work of separation of 2.69 J/m² for this one", "BN ends, before relaxing and in one cell of its face, in BN, BN at 1.3 Å, BN at 2.6 Å", "Ta₂Ni ends, before relaxing and in one cell of its face, in Ta, Ni at 0.3 Å, Ta at 0.7 Å, Ta at 1.9 Å"], "other_endings": ["in the same DFT with Ta₂Ni ending in Ta, Ta at 1.2 Å, Ni at 1.6 Å, Ta at 1.9 Å, which ranks 0.78 J/m² behind: electron barrier 2.95 eV, hole barrier 2.84 eV, dipole −1.61 eV and work of separation 2.14 J/m², with a bare work function of 3.51 eV for Ta₂Ni and Ta–N nearest across (its joined cell's furthest atom, of Ta, moved 1.40 Å; less sure, for a rearranged joined cell)", "in the same DFT with Ta₂Ni ending in Ni, Ta at 0.3 Å, Ta at 1.6 Å, Ni at 1.9 Å, which ranks 0.90 J/m² behind: electron barrier 2.94 eV, hole barrier 2.85 eV, dipole −1.09 eV and work of separation 2.05 J/m², with a bare work function of 4.01 eV for Ta₂Ni and Ni–N nearest across (its joined cell's furthest atom, of Ni, moved 0.58 Å)"], "bonding": "shortest distance across 2.04 Å (Ni–N, the film's atom first); contacts within 1.17 times their covalent radii and 0.7 Å of both atoms' shortest: Ni–N 4.1 per nm² at 2.04–2.25 Å, Ta–N 12.2 per nm² at 2.06–2.61 Å, Ni–B 5.4 per nm² at 2.10–2.32 Å, Ta–B 12.2 per nm² at 2.31–2.67 Å", "structure": {"cell_A": [[2.553, 7.221, 0.0], [-10.212, 0.0, 0.0], [0.0, 0.0, 40.32]], "symbols": "B N B N B N B N B N B N B N B N B N B N B N B N B N B N B N B N B N B N B N B N B N B N B N B N B N B N B N B N B N B N B N B N B N B N B N B N B N B N B N B N B N B N B N B N B N B N B N B N B N B N B N B N B N B N B N B N B N B N B N B N B N B N B N B N B N B N B N B N B N B N B N B N B N B N B N B N B N B N B N B N B N B N B N B N B N B N B N B N Ta Ni Ta Ta Ni Ta Ta Ni Ta Ta Ni Ta Ta Ni Ta Ta Ni Ta Ta Ni Ta Ta Ni Ta Ta Ni Ta Ta Ni Ta Ta Ni Ta Ta Ni Ta Ta Ni Ta Ta Ni Ta Ta Ni Ta Ta Ni Ta Ta Ni Ta Ta Ni Ta Ta Ni Ta Ta Ni Ta Ta Ni Ta", "substrate_atoms": 176, "positions_from_the_learned_potential_A": [[-7.66, 3.42, 7.37], [-6.38, 2.76, 7.15], [-6.38, 1.8, 8.37], [-7.66, 0.92, 8.39], [-5.11, 7.22, 9.71], [-6.38, 2.71, 9.69], [-6.38, 1.81, 10.96], [-7.66, 0.9, 10.96], [-7.66, 3.61, 12.24], [-6.38, 2.71, 12.24], [-6.38, 1.81, 13.52], [-7.66, 0.9, 13.52], [-7.66, 0.0, 14.79], [-6.38, 2.71, 14.79], [-6.38, 1.81, 16.07], [-7.66, 0.9, 16.07], [-5.11, 7.22, 17.34], [-6.39, 2.72, 17.36], [-6.4, 1.84, 18.66], [-7.67, 0.92, 18.67], [-5.13, 7.1, 19.84], [-6.41, 2.75, 19.99], [-7.66, 7.03, 7.37], [-6.38, 6.38, 7.15], [-6.38, 5.41, 8.37], [-7.66, 4.53, 8.39], [-7.66, 3.61, 9.71], [-6.38, 6.32, 9.69], [-6.38, 5.42, 10.96], [-7.66, 4.51, 10.96], [-7.66, 7.22, 12.24], [-6.38, 6.32, 12.24], [-6.38, 5.42, 13.52], [-7.66, 4.51, 13.52], [-7.66, 3.61, 14.79], [-6.38, 6.32, 14.79], [-6.38, 5.42, 16.07], [-7.66, 4.51, 16.07], [-7.67, 3.61, 17.33], [-6.38, 6.31, 17.35], [-6.38, 5.4, 18.61], [-7.68, 4.52, 18.61], [-7.7, 3.56, 19.82], [-6.4, 6.26, 19.88], [-5.11, 3.42, 7.37], [-3.83, 2.76, 7.15], [-3.83, 1.8, 8.37], [-5.11, 0.92, 8.39], [-2.55, 7.22, 9.71], [-3.83, 2.71, 9.69], [-3.83, 1.81, 10.96], [-5.11, 0.9, 10.96], [-5.11, 3.61, 12.24], [-3.83, 2.71, 12.24], [-3.83, 1.81, 13.52], [-5.11, 0.9, 13.52], [-5.11, 0.0, 14.79], [-3.83, 2.71, 14.79], [-3.83, 1.81, 16.07], [-5.11, 0.9, 16.07], [-5.11, 0.01, 17.3], [-3.82, 2.71, 17.35], [-3.8, 1.82, 18.63], [-5.11, 0.98, 18.61], [-2.56, 7.14, 19.61], [-3.75, 2.72, 19.95], [-5.11, 7.03, 7.37], [-3.83, 6.38, 7.15], [-3.83, 5.41, 8.37], [-5.11, 4.53, 8.39], [-5.11, 3.61, 9.71], [-3.83, 6.32, 9.69], [-3.83, 5.42, 10.96], [-5.11, 4.51, 10.96], [-5.11, 7.22, 12.24], [-3.83, 6.32, 12.24], [-3.83, 5.42, 13.52], [-5.11, 4.51, 13.52], [-5.11, 3.61, 14.79], [-3.83, 6.32, 14.79], [-3.83, 5.42, 16.07], [-5.11, 4.51, 16.07], [-5.1, 3.61, 17.34], [-3.83, 6.32, 17.35], [-3.83, 5.38, 18.62], [-5.09, 4.5, 18.63], [-5.05, 3.54, 19.91], [-3.8, 6.36, 19.87], [-2.55, 3.42, 7.37], [-1.28, 2.76, 7.15], [-1.28, 1.8, 8.37], [-2.55, 0.92, 8.39], [0.0, 7.22, 9.71], [-1.28, 2.71, 9.69], [-1.28, 1.81, 10.96], [-2.55, 0.9, 10.96], [-2.55, 3.61, 12.24], [-1.28, 2.71, 12.24], [-1.28, 1.81, 13.52], [-2.55, 0.9, 13.52], [-2.55, 0.0, 14.79], [-1.28, 2.71, 14.79], [-1.28, 1.81, 16.07], [-2.55, 0.9, 16.07], [-2.55, 0.01, 17.33], [-1.27, 2.71, 17.33], [-1.27, 1.8, 18.59], [-2.55, 0.93, 18.62], [-0.04, 7.19, 19.86], [-1.24, 2.77, 19.81], [-2.55, 7.03, 7.37], [-1.28, 6.38, 7.15], [-1.28, 5.41, 8.37], [-2.55, 4.53, 8.39], [-2.55, 3.61, 9.71], [-1.28, 6.32, 9.69], [-1.28, 5.42, 10.96], [-2.55, 4.51, 10.96], [-2.55, 7.22, 12.24], [-1.28, 6.32, 12.24], [-1.28, 5.42, 13.52], [-2.55, 4.51, 13.52], [-2.55, 3.61, 14.79], [-1.28, 6.32, 14.79], [-1.28, 5.42, 16.07], [-2.55, 4.51, 16.07], [-2.55, 3.61, 17.31], [-1.28, 6.33, 17.32], [-1.28, 5.41, 18.56], [-2.55, 4.52, 18.59], [-2.51, 3.56, 19.78], [-1.3, 6.35, 19.73], [-0.0, 3.42, 7.37], [-8.94, 2.76, 7.15], [-8.94, 1.8, 8.37], [-0.0, 0.92, 8.39], [-7.66, 7.22, 9.71], [-8.94, 2.71, 9.69], [-8.94, 1.81, 10.96], [0.0, 0.9, 10.96], [0.0, 3.61, 12.24], [-8.94, 2.71, 12.24], [-8.94, 1.81, 13.52], [0.0, 0.9, 13.52], [-10.21, 0.0, 14.79], [-8.94, 2.71, 14.79], [-8.94, 1.81, 16.07], [0.0, 0.9, 16.07], [-7.66, 7.21, 17.34], [-8.94, 2.7, 17.35], [-8.95, 1.77, 18.62], [-0.0, 0.9, 18.64], [-7.68, 7.12, 19.91], [-8.98, 2.73, 19.89], [-0.0, 7.03, 7.37], [1.28, 6.38, 7.15], [1.28, 5.41, 8.37], [-0.0, 4.53, 8.39], [0.0, 3.61, 9.71], [1.28, 6.32, 9.69], [1.28, 5.42, 10.96], [0.0, 4.51, 10.96], [0.0, 7.22, 12.24], [1.28, 6.32, 12.24], [1.28, 5.42, 13.52], [0.0, 4.51, 13.52], [0.0, 3.61, 14.79], [1.28, 6.32, 14.79], [1.28, 5.42, 16.07], [0.0, 4.51, 16.07], [0.0, 3.6, 17.31], [1.28, 6.33, 17.34], [1.27, 5.43, 18.62], [0.0, 4.55, 18.6], [0.01, 3.56, 19.72], [1.24, 6.33, 19.87], [0.51, 5.33, 33.17], [-3.41, 0.35, 33.04], [-2.62, 5.78, 32.56], [-1.26, 3.64, 31.5], [-2.97, 1.8, 31.15], [-0.24, 6.47, 30.83], [-2.62, 5.8, 29.6], [-2.47, 3.2, 29.28], [-4.2, 1.36, 28.91], [-0.24, 6.43, 27.75], [-1.96, 4.58, 27.39], [-3.48, 6.8, 27.06], [-4.17, 1.33, 25.86], [-1.45, 5.95, 25.5], [-3.15, 4.1, 25.17], [-3.5, 6.82, 24.09], [-3.47, 0.08, 23.62], [-0.76, 4.62, 23.3], [-3.39, 3.89, 21.97], [-3.16, 1.36, 21.56], [-2.05, 6.38, 21.65], [-3.74, 2.93, 33.17], [-5.12, 5.17, 33.04], [-6.87, 3.38, 32.56], [-5.51, 1.23, 31.5], [-4.67, 6.61, 31.15], [-4.5, 4.06, 30.83], [-6.88, 3.39, 29.6], [-6.73, 0.8, 29.28], [-5.9, 6.17, 28.91], [-4.49, 4.02, 27.75], [-6.21, 2.17, 27.39], [-7.74, 4.4, 27.06], [-5.89, 6.17, 25.86], [-5.71, 3.6, 25.52], [-7.43, 1.76, 25.17], [-7.73, 4.41, 23.92], [-5.14, 4.98, 23.63], [-5.04, 2.31, 23.42], [-7.35, 1.83, 22.04], [-4.59, 6.5, 21.76], [-6.3, 4.57, 21.55], [-8.0, 0.52, 33.17], [0.84, 2.76, 33.04], [-0.92, 0.97, 32.56], [-7.22, 6.05, 31.5], [1.29, 4.21, 31.15], [-8.75, 1.65, 30.83], [-0.92, 0.98, 29.6], [1.78, 5.61, 29.28], [0.06, 3.77, 28.91], [-8.75, 1.62, 27.75], [2.3, 6.99, 27.39], [-1.78, 1.99, 27.06], [0.09, 3.74, 25.81], [0.25, 1.17, 25.51], [1.09, 6.52, 25.16], [-1.82, 1.94, 23.93], [0.83, 2.53, 23.6], [-6.7, 7.18, 23.38], [1.09, 6.54, 22.0], [1.29, 3.91, 21.57], [-0.36, 1.9, 21.55]], "relaxed_positions_A": [[-7.66, 3.42, 7.37], [-6.38, 2.76, 7.15], [-6.38, 1.8, 8.37], [-7.66, 0.92, 8.39], [-5.11, 7.22, 9.71], [-6.38, 2.71, 9.69], [-6.38, 1.81, 10.96], [-7.66, 0.9, 10.96], [-7.66, 3.61, 12.24], [-6.38, 2.71, 12.24], [-6.38, 1.81, 13.52], [-7.66, 0.9, 13.52], [-7.66, 0.0, 14.79], [-6.38, 2.71, 14.79], [-6.38, 1.81, 16.07], [-7.66, 0.9, 16.07], [-5.11, 7.22, 17.35], [-6.39, 2.71, 17.36], [-6.4, 1.83, 18.68], [-7.66, 0.92, 18.68], [-5.13, 7.11, 19.88], [-6.42, 2.75, 20.01], [-7.66, 7.03, 7.37], [-6.38, 6.38, 7.15], [-6.38, 5.41, 8.37], [-7.66, 4.53, 8.39], [-7.66, 3.61, 9.71], [-6.38, 6.32, 9.69], [-6.38, 5.42, 10.96], [-7.66, 4.51, 10.96], [-7.66, 7.22, 12.24], [-6.38, 6.32, 12.24], [-6.38, 5.42, 13.52], [-7.66, 4.51, 13.52], [-7.66, 3.61, 14.79], [-6.38, 6.32, 14.79], [-6.38, 5.42, 16.07], [-7.66, 4.51, 16.07], [-7.66, 3.6, 17.34], [-6.38, 6.31, 17.35], [-6.39, 5.39, 18.64], [-7.68, 4.5, 18.62], [-7.7, 3.57, 19.85], [-6.4, 6.25, 19.89], [-5.11, 3.42, 7.37], [-3.83, 2.76, 7.15], [-3.83, 1.8, 8.37], [-5.11, 0.92, 8.39], [-2.55, 7.22, 9.71], [-3.83, 2.71, 9.69], [-3.83, 1.81, 10.96], [-5.11, 0.9, 10.96], [-5.11, 3.61, 12.24], [-3.83, 2.71, 12.24], [-3.83, 1.81, 13.52], [-5.11, 0.9, 13.52], [-5.11, 0.0, 14.79], [-3.83, 2.71, 14.79], [-3.83, 1.81, 16.07], [-5.11, 0.9, 16.07], [-5.11, 0.0, 17.31], [-3.82, 2.71, 17.35], [-3.79, 1.83, 18.66], [-5.11, 0.98, 18.63], [-2.57, 7.13, 19.62], [-3.75, 2.74, 19.97], [-5.11, 7.03, 7.37], [-3.83, 6.38, 7.15], [-3.83, 5.41, 8.37], [-5.11, 4.53, 8.39], [-5.11, 3.61, 9.71], [-3.83, 6.32, 9.69], [-3.83, 5.42, 10.96], [-5.11, 4.51, 10.96], [-5.11, 7.22, 12.24], [-3.83, 6.32, 12.24], [-3.83, 5.42, 13.52], [-5.11, 4.51, 13.52], [-5.11, 3.61, 14.79], [-3.83, 6.32, 14.79], [-3.83, 5.42, 16.07], [-5.11, 4.51, 16.07], [-5.1, 3.6, 17.36], [-3.83, 6.32, 17.35], [-3.83, 5.38, 18.64], [-5.09, 4.48, 18.64], [-5.05, 3.54, 19.93], [-3.81, 6.36, 19.83], [-2.55, 3.42, 7.37], [-1.28, 2.76, 7.15], [-1.28, 1.8, 8.37], [-2.55, 0.92, 8.39], [0.0, 7.22, 9.71], [-1.28, 2.71, 9.69], [-1.28, 1.81, 10.96], [-2.55, 0.9, 10.96], [-2.55, 3.61, 12.24], [-1.28, 2.71, 12.24], [-1.28, 1.81, 13.52], [-2.55, 0.9, 13.52], [-2.55, 0.0, 14.79], [-1.28, 2.71, 14.79], [-1.28, 1.81, 16.07], [-2.55, 0.9, 16.07], [-2.55, 0.0, 17.34], [-1.27, 2.71, 17.33], [-1.27, 1.79, 18.62], [-2.55, 0.93, 18.62], [-0.03, 7.19, 19.86], [-1.23, 2.76, 19.83], [-2.55, 7.03, 7.37], [-1.28, 6.38, 7.15], [-1.28, 5.41, 8.37], [-2.55, 4.53, 8.39], [-2.55, 3.61, 9.71], [-1.28, 6.32, 9.69], [-1.28, 5.42, 10.96], [-2.55, 4.51, 10.96], [-2.55, 7.22, 12.24], [-1.28, 6.32, 12.24], [-1.28, 5.42, 13.52], [-2.55, 4.51, 13.52], [-2.55, 3.61, 14.79], [-1.28, 6.32, 14.79], [-1.28, 5.42, 16.07], [-2.55, 4.51, 16.07], [-2.55, 3.6, 17.33], [-1.28, 6.33, 17.32], [-1.28, 5.4, 18.57], [-2.55, 4.51, 18.59], [-2.49, 3.59, 19.81], [-1.31, 6.36, 19.72], [-0.0, 3.42, 7.37], [-8.94, 2.76, 7.15], [-8.94, 1.8, 8.37], [-0.0, 0.92, 8.39], [-7.66, 7.22, 9.71], [-8.94, 2.71, 9.69], [-8.94, 1.81, 10.96], [0.0, 0.9, 10.96], [0.0, 3.61, 12.24], [-8.94, 2.71, 12.24], [-8.94, 1.81, 13.52], [0.0, 0.9, 13.52], [-10.21, 0.0, 14.79], [-8.94, 2.71, 14.79], [-8.94, 1.81, 16.07], [0.0, 0.9, 16.07], [-7.66, 7.21, 17.36], [-8.93, 2.69, 17.35], [-8.95, 1.77, 18.65], [-0.0, 0.89, 18.65], [-7.69, 7.11, 19.93], [-8.98, 2.72, 19.9], [-0.0, 7.03, 7.37], [1.28, 6.38, 7.15], [1.28, 5.41, 8.37], [-0.0, 4.53, 8.39], [0.0, 3.61, 9.71], [1.28, 6.32, 9.69], [1.28, 5.42, 10.96], [0.0, 4.51, 10.96], [0.0, 7.22, 12.24], [1.28, 6.32, 12.24], [1.28, 5.42, 13.52], [0.0, 4.51, 13.52], [0.0, 3.61, 14.79], [1.28, 6.32, 14.79], [1.28, 5.42, 16.07], [0.0, 4.51, 16.07], [0.01, 3.6, 17.32], [1.28, 6.32, 17.34], [1.27, 5.41, 18.64], [0.0, 4.53, 18.6], [0.01, 3.56, 19.74], [1.23, 6.32, 19.85], [0.51, 5.31, 33.21], [-3.41, 0.33, 33.08], [-2.62, 5.76, 32.6], [-1.26, 3.62, 31.54], [-2.97, 1.78, 31.19], [-0.24, 6.44, 30.87], [-2.63, 5.78, 29.64], [-2.48, 3.18, 29.32], [-4.2, 1.34, 28.95], [-0.24, 6.41, 27.79], [-1.96, 4.56, 27.43], [-3.49, 6.78, 27.1], [-4.18, 1.33, 25.9], [-1.46, 5.93, 25.53], [-3.17, 4.09, 25.2], [-3.5, 6.78, 24.07], [-3.48, 0.04, 23.66], [-0.71, 4.57, 23.36], [-3.39, 3.79, 22.0], [-3.12, 1.29, 21.57], [-1.95, 6.21, 21.67], [-3.74, 2.9, 33.21], [-5.12, 5.15, 33.08], [-6.88, 3.35, 32.6], [-5.52, 1.21, 31.54], [-4.67, 6.59, 31.19], [-4.5, 4.04, 30.87], [-6.88, 3.37, 29.64], [-6.73, 0.78, 29.32], [-5.9, 6.15, 28.95], [-4.5, 4.0, 27.79], [-6.21, 2.15, 27.43], [-7.74, 4.38, 27.1], [-5.9, 6.17, 25.88], [-5.72, 3.58, 25.55], [-7.45, 1.74, 25.19], [-7.74, 4.39, 23.94], [-5.15, 4.93, 23.65], [-5.07, 2.26, 23.43], [-7.37, 1.76, 22.09], [-4.5, 6.44, 21.76], [-6.33, 4.57, 21.56], [-8.0, 0.5, 33.21], [0.84, 2.74, 33.08], [-0.92, 0.95, 32.6], [-7.22, 6.03, 31.54], [1.28, 4.19, 31.19], [-8.75, 1.63, 30.87], [-0.92, 0.96, 29.64], [1.78, 5.59, 29.32], [0.06, 3.75, 28.95], [-8.75, 1.59, 27.79], [2.3, 6.96, 27.43], [-1.78, 1.97, 27.1], [0.07, 3.75, 25.89], [0.23, 1.15, 25.53], [1.08, 6.5, 25.19], [-1.83, 1.89, 23.93], [0.81, 2.5, 23.65], [-6.68, 7.13, 23.35], [1.12, 6.5, 21.98], [1.3, 3.89, 21.64], [-0.31, 1.87, 21.55]], "largest_force_eV_per_A": 0.205}, "run_times": ["structure search with the learned potential PET-MAD and D3 (239 atoms): 669 s on 16 vCPUs (Intel Xeon).", "r²SCAN+rVV10 potentials and edges of a bulk crystal in our DFT code (2 atoms): 5 s on 16 vCPUs (AMD EPYC).", "HSE06 band edges of a bulk crystal in our DFT code (2 atoms): 6 s on 16 vCPUs (AMD EPYC).", "r²SCAN+rVV10 relaxation of a slab in our DFT code, 7 runs (63 to 239 atoms): 77 to 1,178 s each on 16 vCPUs (AMD EPYC).", "r²SCAN+rVV10 single point of a slab in our DFT code, 3 runs (239 atoms): 217 to 282 s each on 60 vCPUs (AMD EPYC).", "r²SCAN+rVV10 single point of a slab in our DFT code, 4 runs (63 to 176 atoms): 136 to 177 s each on 16 vCPUs (AMD EPYC)."]}